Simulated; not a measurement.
{"series": "Reactions with H2 in the gas: oxidative addition, by its H–H", "what_changes": "the precursor, which may be a fragment of one or the product of its earlier exchanges, and may never have been made", "about": "These values are gathered from the members' own records, and the series may have further members that aren't given here. A pair of members is compared in the methods that have both. The methods disagree on it if two put it in opposite orders, each by more than any stated margin, and it's otherwise too close to tell if one is within that margin. Signs are counted likewise. A percentage is null where the mean size is within the margin. Agreement between methods doesn't show that they're right.", "quantities": [{"quantity": "the reaction's enthalpy at 298 K, in kJ/mol", "methods_and_checks": ["Single points in def2-TZVPD in PySCF, on ωB97X-D3(BJ) structures (or in a few cases ωB97X-V's) that the learned potential OrbMol-v2 proposed, with harmonic thermal terms. Each is one reaction of free molecules in the gas, which was listed by rule, and the pair may react faster in another way. Against measurements on small molecules, ωB97M-V missed three of our five marks. Its reaction enthalpies are off by 7 kJ/mol on average (8%) in 27 cases with no transition metal, which passed, and by 20 (24%) in 14 with one, which missed. Its 16 rates of abstraction are off threefold on average, which passed. Its 12 other rates are off twentyfold, and their changes between like cases by 106%, which missed. The worst are its only two of transition metals: Ti(NMe2)4 with NH3 is ten million times too slow, for no known reason, and Fe(CO)4 with H2, which changes spin, 20,000 times too fast. Its 20 activation energies are off by 7 kJ/mol (42%), which missed. In that order CCSD(T), which lacks that Ti case, is off by 6%, 16%, elevenfold, eightfold and 21%. Four more cases have no calculated rate. Nearly all the rates are of silanes and germanes, and none is of Mo, W, Ru, Rh or Ir, nor of an exchange between centres, a silylation, an addition to an oxo or a transfer of O."], "members": [{"member": "Co(CH2CHCH2)(CO)2 + H2 → CoH2(CH2CHCH2)(CO)2", "note": "Its own record has doubts.", "ωB97M-V": 24.1, "PW6B95-D3(BJ)": 43.6, "PBE0-D3(BJ)": 29.9, "r²SCAN-D4": 14.7}, {"member": "Co(CO)2(NO) + H2 → CoH2(CO)2(NO)", "note": "Its own record has doubts.", "ωB97M-V": 22.6, "PW6B95-D3(BJ)": 30.3, "PBE0-D3(BJ)": 15.3, "r²SCAN-D4": -24.1}, {"member": "Co(CO)3 + H2 → CoH2(CO)3", "note": "Its own record has doubts.", "ωB97M-V": 7.3, "PW6B95-D3(BJ)": 23.0, "PBE0-D3(BJ)": 14.1, "r²SCAN-D4": 4.3}, {"member": "CoCp(CO) + H2 → CoH2Cp(CO) (Cp is cyclopentadienyl, C5H5) (CoCp(CO) as a triplet)", "note": "Its own record has doubts.", "ωB97M-V": -18.3, "PW6B95-D3(BJ)": -4.8, "PBE0-D3(BJ)": -16.3, "r²SCAN-D4": -67.9}, {"member": "CoH(PF3)3 + H2 → CoH3(PF3)3", "note": "Its own record has doubts.", "ωB97M-V": -79.7, "PW6B95-D3(BJ)": -59.9, "PBE0-D3(BJ)": -78.9, "r²SCAN-D4": -94.1}, {"member": "Fe(CO)4 + H2 → FeH2(CO)4 (Fe(CO)4 as a triplet)", "note": "Its own record has doubts.", "ωB97M-V": -89.1, "PW6B95-D3(BJ)": -69.3, "PBE0-D3(BJ)": -79.6, "r²SCAN-D4": -95.2}, {"member": "Ir(C2H4)(acac) + H2 → IrH2(C2H4)(acac) (acac is acetylacetonate, C5H7O2)", "note": "Its own record has doubts.", "ωB97M-V": -174.4, "PW6B95-D3(BJ)": -164.3, "PBE0-D3(BJ)": -180.2, "r²SCAN-D4": -185.0}, {"member": "Ir(C2H4)Cp + H2 → IrH2(C2H4)Cp (Cp is cyclopentadienyl, C5H5)", "note": "Its own record has doubts.", "ωB97M-V": -184.4, "PW6B95-D3(BJ)": -168.6, "PBE0-D3(BJ)": -184.0, "r²SCAN-D4": -186.1}, {"member": "Ir(CH2CHCH2)(CO)2 + H2 → IrH2(CH2CHCH2)(CO)2", "ωB97M-V": -42.3, "PW6B95-D3(BJ)": -20.4, "PBE0-D3(BJ)": -35.5, "r²SCAN-D4": -33.3}, {"member": "Ir(CH2CHCH2)(CO)3 + H2 → IrH2(CH2CHCH2)(CO)3", "note": "Its own record has doubts.", "ωB97M-V": -17.4, "PW6B95-D3(BJ)": 0.0, "PBE0-D3(BJ)": -7.6, "r²SCAN-D4": -5.8}, {"member": "Ir(EtCp) + H2 → IrH2(EtCp) (EtCp is ethylcyclopentadienyl, C7H9) (Ir(EtCp) as a triplet)", "note": "Its own record has doubts.", "ωB97M-V": -263.4, "PW6B95-D3(BJ)": -257.4, "PBE0-D3(BJ)": -263.8, "r²SCAN-D4": -261.9}, {"member": "Ir(EtCp)(CO) + H2 → IrH2(EtCp)(CO) (EtCp is ethylcyclopentadienyl, C7H9) (Ir(EtCp)(CO) as a triplet)", "note": "Its own record has doubts.", "ωB97M-V": -249.2, "PW6B95-D3(BJ)": -236.0, "PBE0-D3(BJ)": -246.5, "r²SCAN-D4": -238.2}, {"member": "Ir(Me-amd)(CO) + H2 → IrH2(Me-amd)(CO) (Me-amd is N,N'-dimethylacetamidinate, C4H9N2)", "note": "Its own record has doubts.", "ωB97M-V": -182.0, "PW6B95-D3(BJ)": -167.4, "PBE0-D3(BJ)": -184.1, "r²SCAN-D4": -186.8}, {"member": "Ir(Me-amd)(CO)2 + H2 → IrH2(Me-amd)(CO)2 (Me-amd is N,N'-dimethylacetamidinate, C4H9N2)", "note": "Its own record has doubts.", "ωB97M-V": -28.7, "PW6B95-D3(BJ)": -8.9, "PBE0-D3(BJ)": -21.9, "r²SCAN-D4": -20.7}, {"member": "Ir(MeCp) + H2 → IrH2(MeCp) (MeCp is methylcyclopentadienyl, C6H7) (Ir(MeCp) as a triplet)", "note": "Its own record has doubts.", "ωB97M-V": -263.6, "PW6B95-D3(BJ)": -257.8, "PBE0-D3(BJ)": -264.2, "r²SCAN-D4": -262.5}, {"member": "Ir(acac) + H2 → IrH2(acac) (acac is acetylacetonate, C5H7O2)", "note": "Its own record has doubts.", "ωB97M-V": -193.3, "PW6B95-D3(BJ)": -179.4, "PBE0-D3(BJ)": -194.0, "r²SCAN-D4": -195.7}, {"member": "Ir(acac)(CO) + H2 → IrH2(acac)(CO) (acac is acetylacetonate, C5H7O2)", "note": "Its own record has doubts.", "ωB97M-V": -193.2, "PW6B95-D3(BJ)": -180.3, "PBE0-D3(BJ)": -196.4, "r²SCAN-D4": -197.8}, {"member": "Ir(acac)(CO)2 + H2 → IrH2(acac)(CO)2 (acac is acetylacetonate, C5H7O2)", "note": "Its own record has doubts.", "ωB97M-V": -7.9, "PW6B95-D3(BJ)": 13.1, "PBE0-D3(BJ)": 1.5, "r²SCAN-D4": 1.6}, {"member": "Ir(acac)(cod) + H2 → IrH2(acac)(cod) (acac is acetylacetonate, C5H7O2) (cod is 1,5-cyclooctadiene, C8H12)", "note": "Its own record has doubts.", "ωB97M-V": -5.6, "PW6B95-D3(BJ)": 10.6, "PBE0-D3(BJ)": 0.2, "r²SCAN-D4": -6.2}, {"member": "Ir(hfac)(CO) + H2 → IrH2(hfac)(CO) (hfac is hexafluoroacetylacetonate, C5HO2F6)", "note": "Its own record has doubts.", "ωB97M-V": -196.5, "PW6B95-D3(BJ)": -183.3, "PBE0-D3(BJ)": -199.2, "r²SCAN-D4": -200.0}, {"member": "Ir(hfac)(CO)2 + H2 → IrH2(hfac)(CO)2 (hfac is hexafluoroacetylacetonate, C5HO2F6)", "note": "Its own record has doubts.", "ωB97M-V": -17.6, "PW6B95-D3(BJ)": 3.6, "PBE0-D3(BJ)": -7.5, "r²SCAN-D4": -7.2}, {"member": "IrCl(CO)2 + H2 → IrH2Cl(CO)2", "note": "Its own record has doubts.", "ωB97M-V": -83.8, "PW6B95-D3(BJ)": -59.4, "PBE0-D3(BJ)": -67.3, "r²SCAN-D4": -59.8}, {"member": "IrCl(CO)3 + H2 → IrH2Cl(CO)3", "note": "Its own record has doubts.", "ωB97M-V": -36.9, "PW6B95-D3(BJ)": -13.1, "PBE0-D3(BJ)": -27.2, "r²SCAN-D4": -22.9}, {"member": "IrCl3 + H2 → IrH2Cl3 (IrCl3 as a triplet)", "note": "Its own record has doubts.", "ωB97M-V": -51.6, "PW6B95-D3(BJ)": -45.0, "PBE0-D3(BJ)": -56.1, "r²SCAN-D4": -55.1}, {"member": "IrCp + H2 → IrH2Cp (Cp is cyclopentadienyl, C5H5) (IrCp as a triplet)", "note": "Its own record has doubts.", "ωB97M-V": -256.9, "PW6B95-D3(BJ)": -252.0, "PBE0-D3(BJ)": -258.8, "r²SCAN-D4": -258.4}, {"member": "IrCp(CO) + H2 → IrH2Cp(CO) (Cp is cyclopentadienyl, C5H5) (IrCp(CO) as a triplet)", "note": "Its own record has doubts.", "ωB97M-V": -249.2, "PW6B95-D3(BJ)": -237.2, "PBE0-D3(BJ)": -247.8, "r²SCAN-D4": -240.6}, {"member": "IrH(CO)3 + H2 → IrH3(CO)3", "note": "Its own record has doubts.", "ωB97M-V": -92.0, "PW6B95-D3(BJ)": -67.9, "PBE0-D3(BJ)": -85.4, "r²SCAN-D4": -84.8}, {"member": "IrH(PF3)3 + H2 → IrH3(PF3)3", "ωB97M-V": -126.9, "PW6B95-D3(BJ)": -104.2, "PBE0-D3(BJ)": -124.1, "r²SCAN-D4": -123.0}, {"member": "Mo(CH2CHCH2)Cp(CO) + H2 → MoH2(CH2CHCH2)Cp(CO) (Cp is cyclopentadienyl, C5H5)", "note": "Its own record has doubts.", "ωB97M-V": -91.1, "PW6B95-D3(BJ)": -85.3, "PBE0-D3(BJ)": -99.9, "r²SCAN-D4": -97.8}, {"member": "Mo(CH2CHCHCH2)2 + H2 → MoH2(CH2CHCHCH2)2 (Mo(CH2CHCHCH2)2 as a triplet)", "note": "Its own record has doubts.", "ωB97M-V": -106.1, "PW6B95-D3(BJ)": -103.8, "PBE0-D3(BJ)": -107.0, "r²SCAN-D4": -110.1}, {"member": "Mo(EtCp)2 + H2 → MoH2(EtCp)2 (EtCp is ethylcyclopentadienyl, C7H9) (Mo(EtCp)2 as a triplet)", "note": "Its own record has doubts.", "ωB97M-V": -106.6, "PW6B95-D3(BJ)": -111.5, "PBE0-D3(BJ)": -112.7, "r²SCAN-D4": -117.9}, {"member": "MoBr4 + H2 → MoH2Br4 (MoBr4 as a triplet)", "note": "Its own record has doubts.", "ωB97M-V": 157.2, "PW6B95-D3(BJ)": 142.2, "PBE0-D3(BJ)": 135.3, "r²SCAN-D4": 124.4}, {"member": "MoCl4 + H2 → MoH2Cl4 (MoCl4 as a triplet)", "note": "Its own record has doubts.", "ωB97M-V": 163.4, "PW6B95-D3(BJ)": 151.8, "PBE0-D3(BJ)": 145.0, "r²SCAN-D4": 128.6}, {"member": "MoCp(CO)(NO) + H2 → MoH2Cp(CO)(NO) (Cp is cyclopentadienyl, C5H5)", "note": "Its own record has doubts.", "ωB97M-V": -112.1, "PW6B95-D3(BJ)": -101.0, "PBE0-D3(BJ)": -114.0, "r²SCAN-D4": -114.5}, {"member": "MoCp2 + H2 → MoH2Cp2 (Cp is cyclopentadienyl, C5H5) (MoCp2 as a triplet)", "note": "Its own record has doubts.", "ωB97M-V": -106.0, "PW6B95-D3(BJ)": -112.7, "PBE0-D3(BJ)": -114.5, "r²SCAN-D4": -119.7}, {"member": "MoHCp(CO)2 + H2 → MoH3Cp(CO)2 (Cp is cyclopentadienyl, C5H5)", "note": "Its own record has doubts.", "ωB97M-V": -109.4, "PW6B95-D3(BJ)": -99.3, "PBE0-D3(BJ)": -116.0, "r²SCAN-D4": -112.5}, {"member": "MoI4 + H2 → MoH2I4 (MoI4 as a triplet)", "note": "Its own record has doubts.", "ωB97M-V": 118.9, "PW6B95-D3(BJ)": 108.5, "PBE0-D3(BJ)": 100.0, "r²SCAN-D4": 100.5}, {"member": "NbCp(CO)3 + H2 → NbH2Cp(CO)3 (Cp is cyclopentadienyl, C5H5)", "note": "Its own record has doubts.", "ωB97M-V": -91.6, "PW6B95-D3(BJ)": -72.9, "PBE0-D3(BJ)": -80.2, "r²SCAN-D4": -70.7}, {"member": "NbHCp2 + H2 → NbH3Cp2 (Cp is cyclopentadienyl, C5H5) (NbHCp2 as a triplet)", "note": "Its own record has doubts.", "ωB97M-V": -83.1, "PW6B95-D3(BJ)": -88.7, "PBE0-D3(BJ)": -89.8, "r²SCAN-D4": -90.3}, {"member": "Ni(CO)3 + H2 → NiH2(CO)3", "note": "Its own record has doubts.", "ωB97M-V": 57.7, "PW6B95-D3(BJ)": 72.2, "PBE0-D3(BJ)": 58.3, "r²SCAN-D4": 45.4}, {"member": "Ni(PF3)3 + H2 → NiH2(PF3)3", "note": "Its own record has doubts.", "ωB97M-V": 1.8, "PW6B95-D3(BJ)": 17.3, "PBE0-D3(BJ)": -1.9, "r²SCAN-D4": -22.1}, {"member": "Pt(CH2CHCH2)2 + H2 → PtH2(CH2CHCH2)2", "note": "Its own record has doubts.", "ωB97M-V": 35.4, "PW6B95-D3(BJ)": 46.5, "PBE0-D3(BJ)": 30.5, "r²SCAN-D4": 22.0}, {"member": "Pt(CH3)2(CO) + H2 → PtH2(CH3)2(CO)", "note": "Its own record has doubts.", "ωB97M-V": 61.4, "PW6B95-D3(BJ)": 75.9, "PBE0-D3(BJ)": 62.4, "r²SCAN-D4": 58.8}, {"member": "Pt(CH3)2(CO)2 + H2 → PtH2(CH3)2(CO)2", "note": "Its own record has doubts.", "ωB97M-V": 65.3, "PW6B95-D3(BJ)": 79.8, "PBE0-D3(BJ)": 64.4, "r²SCAN-D4": 61.8}, {"member": "Pt(CH3)2(cod) + H2 → PtH2(CH3)2(cod) (cod is 1,5-cyclooctadiene, C8H12)", "note": "Its own record has doubts.", "ωB97M-V": 60.5, "PW6B95-D3(BJ)": 73.9, "PBE0-D3(BJ)": 58.6, "r²SCAN-D4": 56.3}, {"member": "Pt(PF3)3 + H2 → PtH2(PF3)3", "note": "Its own record has doubts.", "ωB97M-V": -14.3, "PW6B95-D3(BJ)": 5.1, "PBE0-D3(BJ)": -16.7, "r²SCAN-D4": -20.7}, {"member": "Pt(acac)2 + H2 → PtH2(acac)2 (acac is acetylacetonate, C5H7O2)", "ωB97M-V": 9.4, "PW6B95-D3(BJ)": 19.6, "PBE0-D3(BJ)": 3.2, "r²SCAN-D4": -10.1}, {"member": "PtCl2(CO) + H2 → PtH2Cl2(CO)", "note": "Its own record has doubts.", "ωB97M-V": -18.5, "PW6B95-D3(BJ)": -1.2, "PBE0-D3(BJ)": -8.5, "r²SCAN-D4": -5.6}, {"member": "PtCl2(CO)2 + H2 → PtH2Cl2(CO)2", "note": "Its own record has doubts.", "ωB97M-V": 69.8, "PW6B95-D3(BJ)": 91.6, "PBE0-D3(BJ)": 85.3, "r²SCAN-D4": 92.1}, {"member": "Rh(C2H4)2(acac) + H2 → RhH2(C2H4)2(acac) (acac is acetylacetonate, C5H7O2)", "note": "Its own record has doubts.", "ωB97M-V": 28.3, "PW6B95-D3(BJ)": 43.7, "PBE0-D3(BJ)": 32.6, "r²SCAN-D4": 20.6}, {"member": "Rh(C2H4)Cp + H2 → RhH2(C2H4)Cp (Cp is cyclopentadienyl, C5H5)", "note": "Its own record has doubts.", "ωB97M-V": -110.3, "PW6B95-D3(BJ)": -99.5, "PBE0-D3(BJ)": -115.9, "r²SCAN-D4": -129.0}, {"member": "Rh(CH2CHCH2)(CO)2 + H2 → RhH2(CH2CHCH2)(CO)2", "note": "Its own record has doubts.", "ωB97M-V": 27.3, "PW6B95-D3(BJ)": 45.1, "PBE0-D3(BJ)": 31.4, "r²SCAN-D4": 24.0}, {"member": "Rh(EtCp) + H2 → RhH2(EtCp) (EtCp is ethylcyclopentadienyl, C7H9) (Rh(EtCp) as a triplet)", "note": "Its own record has doubts.", "ωB97M-V": -115.1, "PW6B95-D3(BJ)": -111.0, "PBE0-D3(BJ)": -123.9, "r²SCAN-D4": -153.5}, {"member": "Rh(EtCp)(CO) + H2 → RhH2(EtCp)(CO) (EtCp is ethylcyclopentadienyl, C7H9)", "note": "Its own record has doubts.", "ωB97M-V": -151.4, "PW6B95-D3(BJ)": -138.3, "PBE0-D3(BJ)": -155.8, "r²SCAN-D4": -166.3}, {"member": "Rh(Me-amd)(CO)2 + H2 → RhH2(Me-amd)(CO)2 (Me-amd is N,N'-dimethylacetamidinate, C4H9N2)", "note": "Its own record has doubts.", "ωB97M-V": 27.1, "PW6B95-D3(BJ)": 45.2, "PBE0-D3(BJ)": 35.1, "r²SCAN-D4": 32.2}, {"member": "Rh(MeCp) + H2 → RhH2(MeCp) (MeCp is methylcyclopentadienyl, C6H7) (Rh(MeCp) as a triplet)", "note": "Its own record has doubts.", "ωB97M-V": -114.7, "PW6B95-D3(BJ)": -110.5, "PBE0-D3(BJ)": -123.5, "r²SCAN-D4": -153.9}, {"member": "Rh(acac) + H2 → RhH2(acac) (acac is acetylacetonate, C5H7O2) (Rh(acac) as a triplet)", "note": "Its own record has doubts.", "ωB97M-V": -64.7, "PW6B95-D3(BJ)": -65.9, "PBE0-D3(BJ)": -72.5, "r²SCAN-D4": -110.4}, {"member": "Rh(acac)(cod) + H2 → RhH2(acac)(cod) (acac is acetylacetonate, C5H7O2) (cod is 1,5-cyclooctadiene, C8H12)", "note": "Its own record has doubts.", "ωB97M-V": 50.2, "PW6B95-D3(BJ)": 65.5, "PBE0-D3(BJ)": 57.8, "r²SCAN-D4": 47.0}, {"member": "Rh(hfac)(CO)2 + H2 → RhH2(hfac)(CO)2 (hfac is hexafluoroacetylacetonate, C5HO2F6)", "note": "Its own record has doubts.", "ωB97M-V": 24.7, "PW6B95-D3(BJ)": 44.5, "PBE0-D3(BJ)": 34.8, "r²SCAN-D4": 29.9}, {"member": "RhCl(CO) + H2 → RhH2Cl(CO) (RhCl(CO) as a triplet)", "note": "Its own record has doubts.", "ωB97M-V": -103.6, "PW6B95-D3(BJ)": -106.6, "PBE0-D3(BJ)": -117.5, "r²SCAN-D4": -147.4}, {"member": "RhCl(CO)2 + H2 → RhH2Cl(CO)2", "note": "Its own record has doubts.", "ωB97M-V": -38.5, "PW6B95-D3(BJ)": -19.1, "PBE0-D3(BJ)": -27.4, "r²SCAN-D4": -27.9}, {"member": "RhCl(PF3) + H2 → RhH2Cl(PF3) (RhCl(PF3) as a triplet)", "note": "Its own record has doubts.", "ωB97M-V": -111.7, "PW6B95-D3(BJ)": -112.3, "PBE0-D3(BJ)": -123.4, "r²SCAN-D4": -153.3}, {"member": "RhCl(PF3)2 + H2 → RhH2Cl(PF3)2", "note": "Its own record has doubts.", "ωB97M-V": -41.5, "PW6B95-D3(BJ)": -24.8, "PBE0-D3(BJ)": -38.5, "r²SCAN-D4": -39.7}, {"member": "RhCl3 + H2 → RhH2Cl3", "note": "Its own record has doubts.", "ωB97M-V": -4.8, "PW6B95-D3(BJ)": 2.4, "PBE0-D3(BJ)": -14.2, "r²SCAN-D4": -19.2}, {"member": "RhCp + H2 → RhH2Cp (Cp is cyclopentadienyl, C5H5) (RhCp as a triplet)", "note": "Its own record has doubts.", "ωB97M-V": -105.7, "PW6B95-D3(BJ)": -101.7, "PBE0-D3(BJ)": -114.3, "r²SCAN-D4": -143.9}, {"member": "RhCp(CO) + H2 → RhH2Cp(CO) (Cp is cyclopentadienyl, C5H5)", "note": "Its own record has doubts.", "ωB97M-V": -154.1, "PW6B95-D3(BJ)": -141.9, "PBE0-D3(BJ)": -158.7, "r²SCAN-D4": -171.1}, {"member": "RhH(CO)3 + H2 → RhH3(CO)3", "note": "Its own record has doubts.", "ωB97M-V": -21.9, "PW6B95-D3(BJ)": -1.2, "PBE0-D3(BJ)": -17.3, "r²SCAN-D4": -27.9}, {"member": "RhH(PF3)3 + H2 → RhH3(PF3)3", "ωB97M-V": -48.5, "PW6B95-D3(BJ)": -29.5, "PBE0-D3(BJ)": -49.4, "r²SCAN-D4": -60.6}, {"member": "Ru(C2H5)Cp(CO) + H2 → RuH2(C2H5)Cp(CO) (Cp is cyclopentadienyl, C5H5)", "note": "Its own record has doubts.", "ωB97M-V": -24.6, "PW6B95-D3(BJ)": -13.1, "PBE0-D3(BJ)": -28.5, "r²SCAN-D4": -34.0}, {"member": "Ru(C6H6) + H2 → RuH2(C6H6) (C6H6 is benzene, C6H6) (Ru(C6H6) as a triplet)", "note": "Its own record has doubts.", "ωB97M-V": -126.2, "PW6B95-D3(BJ)": -119.1, "PBE0-D3(BJ)": -127.5, "r²SCAN-D4": -147.3}, {"member": "Ru(CH2CHCH2)2 + H2 → RuH2(CH2CHCH2)2", "note": "Its own record has doubts.", "ωB97M-V": -92.4, "PW6B95-D3(BJ)": -81.5, "PBE0-D3(BJ)": -99.1, "r²SCAN-D4": -110.5}, {"member": "Ru(CH2CHCHCH2)(CO)2 + H2 → RuH2(CH2CHCHCH2)(CO)2", "note": "Its own record has doubts.", "ωB97M-V": -55.5, "PW6B95-D3(BJ)": -36.5, "PBE0-D3(BJ)": -50.4, "r²SCAN-D4": -50.2}, {"member": "Ru(CO)3 + H2 → RuH2(CO)3", "note": "Its own record has doubts.", "ωB97M-V": -135.7, "PW6B95-D3(BJ)": -112.4, "PBE0-D3(BJ)": -122.8, "r²SCAN-D4": -122.4}, {"member": "Ru(CO)4 + H2 → RuH2(CO)4", "ωB97M-V": -125.7, "PW6B95-D3(BJ)": -93.6, "PBE0-D3(BJ)": -107.0, "r²SCAN-D4": -105.6}, {"member": "Ru(Me-amd)2(CO) + H2 → RuH2(Me-amd)2(CO) (Me-amd is N,N'-dimethylacetamidinate, C4H9N2)", "note": "Its own record has doubts.", "ωB97M-V": 13.0, "PW6B95-D3(BJ)": 21.6, "PBE0-D3(BJ)": 4.3, "r²SCAN-D4": -2.0}, {"member": "Ru(PF3)4 + H2 → RuH2(PF3)4", "note": "Its own record has doubts.", "ωB97M-V": -175.8, "PW6B95-D3(BJ)": -145.2, "PBE0-D3(BJ)": -164.7, "r²SCAN-D4": -164.3}, {"member": "Ru(PhEt) + H2 → RuH2(PhEt) (PhEt is ethylbenzene, C8H10) (Ru(PhEt) as a triplet)", "note": "Its own record has doubts.", "ωB97M-V": -133.9, "PW6B95-D3(BJ)": -126.6, "PBE0-D3(BJ)": -135.0, "r²SCAN-D4": -154.8}, {"member": "Ru(acac)2(CO) + H2 → RuH2(acac)2(CO) (acac is acetylacetonate, C5H7O2)", "note": "Its own record has doubts.", "ωB97M-V": 31.7, "PW6B95-D3(BJ)": 42.3, "PBE0-D3(BJ)": 25.4, "r²SCAN-D4": 11.0}, {"member": "Ru(chd)(CO)2 + H2 → RuH2(chd)(CO)2 (chd is 1,3-cyclohexadiene, C6H8)", "note": "Its own record has doubts.", "ωB97M-V": -57.6, "PW6B95-D3(BJ)": -37.1, "PBE0-D3(BJ)": -51.7, "r²SCAN-D4": -50.5}, {"member": "Ru(cod)(CO)2 + H2 → RuH2(cod)(CO)2 (cod is 1,5-cyclooctadiene, C8H12)", "note": "Its own record has doubts.", "ωB97M-V": -100.4, "PW6B95-D3(BJ)": -72.4, "PBE0-D3(BJ)": -84.1, "r²SCAN-D4": -77.0}, {"member": "Ru(cymene) + H2 → RuH2(cymene) (cymene is p-cymene, C10H14) (Ru(cymene) as a triplet)", "note": "Its own record has doubts.", "ωB97M-V": -138.6, "PW6B95-D3(BJ)": -131.7, "PBE0-D3(BJ)": -139.7, "r²SCAN-D4": -158.9}, {"member": "Ru(dmbd)(CO)2 + H2 → RuH2(dmbd)(CO)2 (dmbd is 2,3-dimethylbutadiene, C6H10)", "note": "Its own record has doubts.", "ωB97M-V": -57.9, "PW6B95-D3(BJ)": -37.7, "PBE0-D3(BJ)": -51.6, "r²SCAN-D4": -51.2}, {"member": "Ru(tmm)(CO)2 + H2 → RuH2(tmm)(CO)2 (tmm is trimethylenemethane, C4H6)", "note": "Its own record has doubts.", "ωB97M-V": -35.5, "PW6B95-D3(BJ)": -18.1, "PBE0-D3(BJ)": -36.0, "r²SCAN-D4": -36.6}, {"member": "RuCl2(CO)2 + H2 → RuH2Cl2(CO)2", "note": "Its own record has doubts.", "ωB97M-V": -12.1, "PW6B95-D3(BJ)": 9.9, "PBE0-D3(BJ)": 5.1, "r²SCAN-D4": 10.5}, {"member": "RuCl4 + H2 → RuH2Cl4", "note": "Its own record has doubts.", "ωB97M-V": 108.1, "PW6B95-D3(BJ)": 97.9, "PBE0-D3(BJ)": 77.1, "r²SCAN-D4": 61.3}, {"member": "RuH2(PF3)3 + H2 → RuH4(PF3)3", "note": "Its own record has doubts.", "ωB97M-V": -63.5, "PW6B95-D3(BJ)": -41.5, "PBE0-D3(BJ)": -62.4, "r²SCAN-D4": -68.1}, {"member": "TaHCp2 + H2 → TaH3Cp2 (Cp is cyclopentadienyl, C5H5) (TaHCp2 as a triplet)", "note": "Its own record has doubts.", "ωB97M-V": -117.4, "PW6B95-D3(BJ)": -121.7, "PBE0-D3(BJ)": -119.4, "r²SCAN-D4": -115.0}, {"member": "WCp2 + H2 → WH2Cp2 (Cp is cyclopentadienyl, C5H5) (WCp2 as a triplet)", "note": "Its own record has doubts.", "ωB97M-V": -163.7, "PW6B95-D3(BJ)": -169.9, "PBE0-D3(BJ)": -168.6, "r²SCAN-D4": -165.1}], "agreement": {"margin": 4.0, "all methods": {"on_each_member's_sign": {"agree": 75, "disagree": 7, "too_close_to_tell": 6}, "on_each_pair's_order": {"agree": 3504, "disagree": 146, "too_close_to_tell": 178}}, "PW6B95-D3(BJ) against ωB97M-V": {"on_each_member's_sign": {"agree": 78, "disagree": 4, "too_close_to_tell": 6}, "on_each_pair's_order": {"agree": 3631, "disagree": 42, "too_close_to_tell": 155}, "mean_difference": 12.2, "mean_absolute_difference_as_percent_of_the_mean_size": 15.6, "mean_absolute_difference_in_changes_between_members_as_percent_of_their_mean_size": 10.3}, "PBE0-D3(BJ) against ωB97M-V": {"on_each_member's_sign": {"agree": 83, "disagree": 1, "too_close_to_tell": 4}, "on_each_pair's_order": {"agree": 3633, "disagree": 38, "too_close_to_tell": 157}, "mean_difference": -0.00341, "mean_absolute_difference_as_percent_of_the_mean_size": 7.6, "mean_absolute_difference_in_changes_between_members_as_percent_of_their_mean_size": 9.3}, "r²SCAN-D4 against ωB97M-V": {"on_each_member's_sign": {"agree": 82, "disagree": 3, "too_close_to_tell": 3}, "on_each_pair's_order": {"agree": 3538, "disagree": 121, "too_close_to_tell": 169}, "mean_difference": -6.76, "mean_absolute_difference_as_percent_of_the_mean_size": 15.4, "mean_absolute_difference_in_changes_between_members_as_percent_of_their_mean_size": 18.3}}}, {"quantity": "the enthalpy of the fastest path's highest saddle over the free reactants at 298 K, in kJ/mol", "methods_and_checks": ["Single points in def2-TZVPD in PySCF, on ωB97X-D3(BJ) structures (or in a few cases ωB97X-V's) that the learned potential OrbMol-v2 proposed, with harmonic thermal terms. Each is one reaction of free molecules in the gas, which was listed by rule, and the pair may react faster in another way. Against measurements on small molecules, ωB97M-V missed three of our five marks. Its reaction enthalpies are off by 7 kJ/mol on average (8%) in 27 cases with no transition metal, which passed, and by 20 (24%) in 14 with one, which missed. Its 16 rates of abstraction are off threefold on average, which passed. Its 12 other rates are off twentyfold, and their changes between like cases by 106%, which missed. The worst are its only two of transition metals: Ti(NMe2)4 with NH3 is ten million times too slow, for no known reason, and Fe(CO)4 with H2, which changes spin, 20,000 times too fast. Its 20 activation energies are off by 7 kJ/mol (42%), which missed. In that order CCSD(T), which lacks that Ti case, is off by 6%, 16%, elevenfold, eightfold and 21%. Four more cases have no calculated rate. Nearly all the rates are of silanes and germanes, and none is of Mo, W, Ru, Rh or Ir, nor of an exchange between centres, a silylation, an addition to an oxo or a transfer of O."], "members": [{"member": "Co(CH2CHCH2)(CO)2 + H2 → CoH2(CH2CHCH2)(CO)2", "note": "Its own record has doubts.", "ωB97M-V": 22.8, "PW6B95-D3(BJ)": 42.2, "PBE0-D3(BJ)": 27.7, "r²SCAN-D4": 11.2}, {"member": "Co(CO)2(NO) + H2 → CoH2(CO)2(NO)", "note": "Its own record has doubts.", "ωB97M-V": 98.6, "PW6B95-D3(BJ)": 99.8, "PBE0-D3(BJ)": 83.0, "r²SCAN-D4": 49.9}, {"member": "Co(CO)3 + H2 → CoH2(CO)3", "note": "Its own record has doubts.", "ωB97M-V": 29.3, "PW6B95-D3(BJ)": 44.0, "PBE0-D3(BJ)": 32.4, "r²SCAN-D4": 14.0}, {"member": "CoH(PF3)3 + H2 → CoH3(PF3)3", "note": "Its own record has doubts.", "ωB97M-V": -77.1, "PW6B95-D3(BJ)": -57.4, "PBE0-D3(BJ)": -77.5, "r²SCAN-D4": -93.0}, {"member": "Fe(CO)4 + H2 → FeH2(CO)4 (Fe(CO)4 as a triplet)", "note": "Its own record has doubts.", "ωB97M-V": -57.6, "PW6B95-D3(BJ)": -42.0, "PBE0-D3(BJ)": -54.0, "r²SCAN-D4": -71.3}, {"member": "Ir(Me-amd)(CO)2 + H2 → IrH2(Me-amd)(CO)2 (Me-amd is N,N'-dimethylacetamidinate, C4H9N2)", "note": "Its own record has doubts.", "ωB97M-V": 71.8, "PW6B95-D3(BJ)": 83.2, "PBE0-D3(BJ)": 70.0, "r²SCAN-D4": 72.2}, {"member": "Ir(acac)(CO)2 + H2 → IrH2(acac)(CO)2 (acac is acetylacetonate, C5H7O2)", "note": "Its own record has doubts.", "ωB97M-V": 94.4, "PW6B95-D3(BJ)": 109.4, "PBE0-D3(BJ)": 96.1, "r²SCAN-D4": 97.1}, {"member": "Ir(acac)(cod) + H2 → IrH2(acac)(cod) (acac is acetylacetonate, C5H7O2) (cod is 1,5-cyclooctadiene, C8H12)", "note": "Its own record has doubts.", "ωB97M-V": 50.0, "PW6B95-D3(BJ)": 64.6, "PBE0-D3(BJ)": 47.7, "r²SCAN-D4": 45.1}, {"member": "Ir(hfac)(CO)2 + H2 → IrH2(hfac)(CO)2 (hfac is hexafluoroacetylacetonate, C5HO2F6)", "note": "Its own record has doubts.", "ωB97M-V": 83.5, "PW6B95-D3(BJ)": 98.0, "PBE0-D3(BJ)": 85.9, "r²SCAN-D4": 87.8}, {"member": "IrCl(CO)2 + H2 → IrH2Cl(CO)2", "note": "Its own record has doubts.", "ωB97M-V": -34.6, "PW6B95-D3(BJ)": -17.6, "PBE0-D3(BJ)": -27.4, "r²SCAN-D4": -21.1}, {"member": "IrCl(CO)3 + H2 → IrH2Cl(CO)3", "note": "Its own record has doubts.", "ωB97M-V": 41.2, "PW6B95-D3(BJ)": 58.7, "PBE0-D3(BJ)": 41.6, "r²SCAN-D4": 43.6}, {"member": "IrCl3 + H2 → IrH2Cl3 (IrCl3 as a triplet)", "note": "Its own record has doubts.", "ωB97M-V": -6.4, "PW6B95-D3(BJ)": -10.5, "PBE0-D3(BJ)": -27.1, "r²SCAN-D4": -43.4}, {"member": "IrH(CO)3 + H2 → IrH3(CO)3", "note": "Its own record has doubts.", "ωB97M-V": 2.1, "PW6B95-D3(BJ)": 3.3, "PBE0-D3(BJ)": -2.1, "r²SCAN-D4": -3.8}, {"member": "Mo(CH2CHCH2)Cp(CO) + H2 → MoH2(CH2CHCH2)Cp(CO) (Cp is cyclopentadienyl, C5H5)", "note": "Its own record has doubts.", "ωB97M-V": -79.6, "PW6B95-D3(BJ)": -76.4, "PBE0-D3(BJ)": -91.7, "r²SCAN-D4": -89.1}, {"member": "MoCl4 + H2 → MoH2Cl4 (MoCl4 as a triplet)", "note": "Its own record has doubts.", "ωB97M-V": 212.3, "PW6B95-D3(BJ)": 200.6, "PBE0-D3(BJ)": 193.2, "r²SCAN-D4": 179.1}, {"member": "MoHCp(CO)2 + H2 → MoH3Cp(CO)2 (Cp is cyclopentadienyl, C5H5)", "note": "Its own record has doubts.", "ωB97M-V": -112.4, "PW6B95-D3(BJ)": -102.8, "PBE0-D3(BJ)": -119.5, "r²SCAN-D4": -115.6}, {"member": "NbCp(CO)3 + H2 → NbH2Cp(CO)3 (Cp is cyclopentadienyl, C5H5)", "note": "Its own record has doubts.", "ωB97M-V": -64.0, "PW6B95-D3(BJ)": -53.1, "PBE0-D3(BJ)": -61.9, "r²SCAN-D4": -54.0}, {"member": "Ni(CO)3 + H2 → NiH2(CO)3", "note": "Its own record has doubts.", "ωB97M-V": 153.5, "PW6B95-D3(BJ)": 158.5, "PBE0-D3(BJ)": 141.7, "r²SCAN-D4": 130.4}, {"member": "Pt(CH2CHCH2)2 + H2 → PtH2(CH2CHCH2)2", "note": "Its own record has doubts.", "ωB97M-V": 72.3, "PW6B95-D3(BJ)": 85.9, "PBE0-D3(BJ)": 68.7, "r²SCAN-D4": 65.2}, {"member": "Pt(CH3)2(CO)2 + H2 → PtH2(CH3)2(CO)2", "note": "Its own record has doubts.", "ωB97M-V": 107.5, "PW6B95-D3(BJ)": 122.4, "PBE0-D3(BJ)": 105.2, "r²SCAN-D4": 105.4}, {"member": "Pt(CH3)2(cod) + H2 → PtH2(CH3)2(cod) (cod is 1,5-cyclooctadiene, C8H12)", "note": "Its own record has doubts.", "ωB97M-V": 101.8, "PW6B95-D3(BJ)": 114.4, "PBE0-D3(BJ)": 96.6, "r²SCAN-D4": 96.4}, {"member": "Pt(PF3)3 + H2 → PtH2(PF3)3", "note": "Its own record has doubts.", "ωB97M-V": 17.8, "PW6B95-D3(BJ)": 38.1, "PBE0-D3(BJ)": 17.1, "r²SCAN-D4": 13.7}, {"member": "PtCl2(CO) + H2 → PtH2Cl2(CO)", "note": "Its own record has doubts.", "ωB97M-V": -14.3, "PW6B95-D3(BJ)": 4.0, "PBE0-D3(BJ)": -4.0, "r²SCAN-D4": 1.4}, {"member": "PtCl2(CO)2 + H2 → PtH2Cl2(CO)2", "note": "Its own record has doubts.", "ωB97M-V": 119.2, "PW6B95-D3(BJ)": 141.2, "PBE0-D3(BJ)": 133.1, "r²SCAN-D4": 142.4}, {"member": "Rh(C2H4)2(acac) + H2 → RhH2(C2H4)2(acac) (acac is acetylacetonate, C5H7O2)", "note": "Its own record has doubts.", "ωB97M-V": 71.0, "PW6B95-D3(BJ)": 84.9, "PBE0-D3(BJ)": 71.6, "r²SCAN-D4": 62.9}, {"member": "Rh(CH2CHCH2)(CO)2 + H2 → RhH2(CH2CHCH2)(CO)2", "note": "Its own record has doubts.", "ωB97M-V": 42.2, "PW6B95-D3(BJ)": 59.5, "PBE0-D3(BJ)": 43.9, "r²SCAN-D4": 38.6}, {"member": "Rh(Me-amd)(CO)2 + H2 → RhH2(Me-amd)(CO)2 (Me-amd is N,N'-dimethylacetamidinate, C4H9N2)", "note": "Its own record has doubts.", "ωB97M-V": 73.7, "PW6B95-D3(BJ)": 87.1, "PBE0-D3(BJ)": 74.6, "r²SCAN-D4": 70.3}, {"member": "Rh(acac) + H2 → RhH2(acac) (acac is acetylacetonate, C5H7O2) (Rh(acac) as a triplet)", "note": "Its own record has doubts.", "ωB97M-V": -51.0, "PW6B95-D3(BJ)": -54.7, "PBE0-D3(BJ)": -66.1, "r²SCAN-D4": -95.8}, {"member": "Rh(acac)(cod) + H2 → RhH2(acac)(cod) (acac is acetylacetonate, C5H7O2) (cod is 1,5-cyclooctadiene, C8H12)", "note": "Its own record has doubts.", "ωB97M-V": 78.3, "PW6B95-D3(BJ)": 92.0, "PBE0-D3(BJ)": 79.2, "r²SCAN-D4": 68.8}, {"member": "Rh(hfac)(CO)2 + H2 → RhH2(hfac)(CO)2 (hfac is hexafluoroacetylacetonate, C5HO2F6)", "note": "Its own record has doubts.", "ωB97M-V": 81.7, "PW6B95-D3(BJ)": 96.3, "PBE0-D3(BJ)": 86.6, "r²SCAN-D4": 84.1}, {"member": "RhCl(CO)2 + H2 → RhH2Cl(CO)2", "note": "Its own record has doubts.", "ωB97M-V": -41.3, "PW6B95-D3(BJ)": -22.5, "PBE0-D3(BJ)": -30.6, "r²SCAN-D4": -29.7}, {"member": "RhCl(PF3)2 + H2 → RhH2Cl(PF3)2", "note": "Its own record has doubts.", "ωB97M-V": -43.2, "PW6B95-D3(BJ)": -28.2, "PBE0-D3(BJ)": -41.3, "r²SCAN-D4": -39.8}, {"member": "RhH(CO)3 + H2 → RhH3(CO)3", "note": "Its own record has doubts.", "ωB97M-V": 1.6, "PW6B95-D3(BJ)": 20.7, "PBE0-D3(BJ)": 3.0, "r²SCAN-D4": -5.4}, {"member": "Ru(C2H5)Cp(CO) + H2 → RuH2(C2H5)Cp(CO) (Cp is cyclopentadienyl, C5H5)", "note": "Its own record has doubts.", "ωB97M-V": 58.7, "PW6B95-D3(BJ)": 58.4, "PBE0-D3(BJ)": 58.1, "r²SCAN-D4": 54.9}, {"member": "Ru(CH2CHCH2)2 + H2 → RuH2(CH2CHCH2)2", "note": "Its own record has doubts.", "ωB97M-V": -64.9, "PW6B95-D3(BJ)": -55.6, "PBE0-D3(BJ)": -70.9, "r²SCAN-D4": -77.4}, {"member": "Ru(CO)3 + H2 → RuH2(CO)3", "note": "Its own record has doubts.", "ωB97M-V": -73.0, "PW6B95-D3(BJ)": -67.5, "PBE0-D3(BJ)": -74.3, "r²SCAN-D4": -71.2}, {"member": "Ru(chd)(CO)2 + H2 → RuH2(chd)(CO)2 (chd is 1,3-cyclohexadiene, C6H8)", "note": "Its own record has doubts.", "ωB97M-V": -50.8, "PW6B95-D3(BJ)": -31.6, "PBE0-D3(BJ)": -47.0, "r²SCAN-D4": -46.9}, {"member": "Ru(cod)(CO)2 + H2 → RuH2(cod)(CO)2 (cod is 1,5-cyclooctadiene, C8H12)", "note": "Its own record has doubts.", "ωB97M-V": -67.7, "PW6B95-D3(BJ)": -42.0, "PBE0-D3(BJ)": -58.3, "r²SCAN-D4": -49.5}, {"member": "Ru(dmbd)(CO)2 + H2 → RuH2(dmbd)(CO)2 (dmbd is 2,3-dimethylbutadiene, C6H10)", "note": "Its own record has doubts.", "ωB97M-V": -54.1, "PW6B95-D3(BJ)": -35.1, "PBE0-D3(BJ)": -50.3, "r²SCAN-D4": -51.8}, {"member": "RuCl4 + H2 → RuH2Cl4", "note": "Its own record has doubts.", "ωB97M-V": 114.6, "PW6B95-D3(BJ)": 106.3, "PBE0-D3(BJ)": 89.8, "r²SCAN-D4": 78.7}, {"member": "RuH2(PF3)3 + H2 → RuH4(PF3)3", "note": "Its own record has doubts.", "ωB97M-V": -66.5, "PW6B95-D3(BJ)": -44.7, "PBE0-D3(BJ)": -65.3, "r²SCAN-D4": -70.8}, {"member": "WCp2 + H2 → WH2Cp2 (Cp is cyclopentadienyl, C5H5) (WCp2 as a triplet)", "note": "Its own record has doubts.", "ωB97M-V": 41.2, "PW6B95-D3(BJ)": 34.2, "PBE0-D3(BJ)": 35.3, "r²SCAN-D4": 38.2}], "agreement": {"margin": 4.0, "all methods": {"on_each_member's_sign": {"agree": 39, "disagree": 1, "too_close_to_tell": 2}, "on_each_pair's_order": {"agree": 778, "disagree": 35, "too_close_to_tell": 48}}, "PW6B95-D3(BJ) against ωB97M-V": {"on_each_member's_sign": {"agree": 39, "disagree": 0, "too_close_to_tell": 3}, "on_each_pair's_order": {"agree": 810, "disagree": 11, "too_close_to_tell": 40}, "mean_difference": 11.5, "mean_absolute_difference_as_percent_of_the_mean_size": 19.8, "mean_absolute_difference_in_changes_between_members_as_percent_of_their_mean_size": 11.3}, "PBE0-D3(BJ) against ωB97M-V": {"on_each_member's_sign": {"agree": 39, "disagree": 0, "too_close_to_tell": 3}, "on_each_pair's_order": {"agree": 813, "disagree": 8, "too_close_to_tell": 40}, "mean_difference": -1.66, "mean_absolute_difference_as_percent_of_the_mean_size": 9.0, "mean_absolute_difference_in_changes_between_members_as_percent_of_their_mean_size": 10.5}, "r²SCAN-D4 against ωB97M-V": {"on_each_member's_sign": {"agree": 39, "disagree": 0, "too_close_to_tell": 3}, "on_each_pair's_order": {"agree": 789, "disagree": 30, "too_close_to_tell": 42}, "mean_difference": -6.21, "mean_absolute_difference_as_percent_of_the_mean_size": 17.6, "mean_absolute_difference_in_changes_between_members_as_percent_of_their_mean_size": 19.4}}}]}